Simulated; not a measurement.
{"formula": "La7GeN5", "space_group": "Cmcm", "property": "Bader charges", "method": {"name": "r²SCAN, with Bader's analysis of the density", "program": "our DFT code", "known_error": "In our tests on over 100 crystals, our DFT code's and VASP's mean charges of an element differed by 0.01 e in the median, and by about 0.3 e at most, in perchlorates, where our DFT code's match a calculation with all the electrons."}, "notes": ["Sites are numbered by element in the order of the structure's list, and are given only where an element's atoms differ by 0.05 e or more.", "A Bader charge is not an oxidation state: in a salt it's usually smaller, and in an alloy it also counts how the atoms share the space.", "Our own script averages the atoms' charges, and gives any maximum of the density on a bond between two like atoms of a non-metal or metalloid to those atoms.", "Electrons between the atoms, as in an electride, count as an atom's unless the density has a maximum there."], "caution": "The crystal's structure or ground state is in some doubt; see the notes after the results.", "values": {"mean_charges_e": {"La": 1.56, "Ge": -1.78, "N": -1.83}, "charges_of_unlike_sites_e": {"La1": 1.2, "La2": 1.68, "La3": 1.51, "La4": 1.68}, "mean_basin_volumes_Å3": {"La": 22.2, "Ge": 34.1, "N": 17.0}}, "structure": {"cell": {"a": 3.821, "b": 12.557, "c": 22.869}, "sites": [["La", "4c", 0, 0.4892, 0.25], ["La", "8f", 0, 0.0846, 0.6021], ["La", "8f", 0, 0.1794, 0.1627], ["La", "8f", 0, 0.3632, 0.5313], ["Ge", "4c", 0, 0.8038, 0.25], ["N", "4a", 0, 0, 0], ["N", "8f", 0, 0.2768, 0.0716], ["N", "8f", 0, 0.4484, 0.6403]], "relaxed_in": "r²SCAN", "starting_structure": "a guess, made by putting other elements into another crystal's structure, and relaxing or resizing it with learned potentials"}, "ground_state": {"method": "r²SCAN", "program": "our DFT code", "energy_above_hull_meV_per_atom": 8, "magnetic_order": "ferromagnetic", "kind_of_order_is_decided_in_this_method": false}, "notes_on_the_results": {"notes": ["The remaining notes are on the crystal's structure and ground state.", "The magnetic order is undecided, since a rougher run with opposed spins, which are slight within the atomic spheres, ended near or below parallel spins and wasn't followed up. DFT often gives a metal weak moments that the real one lacks, so this one's may not be real."]}, "run_times": {"this_property": ["Our DFT code, r²SCAN single point with Bader charges (26 atoms, 216 k-points, spin-polarised): 2.5 min on 16 vCPUs (AMD EPYC)."]}}